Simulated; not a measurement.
{"what": "One Xe atom of 25 eV hits bare Si(100), with buckled dimers (p(2×2)), after adding 13.5 F per nm², along the normal, as an ion from a plasma would", "aimed_at": "a point 0.1 Å from the highest Si atom", "series": "Other records change one of the energy, the projectile, the angle, the aim and the surface.", "method": "Born–Oppenheimer dynamics on r²SCAN forces from plane-wave PAW DFT in VASP, at a cutoff of 400 eV, with the PAW files Si_GW, H_GW, F_GW_new and Xe_GW, the Γ point, Gaussian smearing of 0.08 eV and no dipole correction. Our script moved the atoms by velocity Verlet, with a varying time step. The slab was relaxed in r²SCAN, to forces of 0.04 eV/Å, and starts at rest, with no thermal or zero-point motion. The Xe arrives as a neutral atom with 25 eV far from the surface, and stands for an ion that has been neutralised on its way in. The atoms at the slab's back are on weak springs, with friction and a mass of at least 16 daltons, so that they take up the shock as a deep solid would. Atoms over 6.1 Å to the side of the first contact have a weaker friction, which takes up what would have spread sideways, unless the projectile has touched them or they're off their sites. Spin-polarised states are tried as atoms come loose. They're also tried every 70 steps while a bond is broken. If a trial's state is lower, and the atom or group that gains the moment is loose, that gets the difference back as motion, having been pulled back by too high a state. Otherwise the difference is lost. Whatever comes clear of the slab is taken out of the cell, and its energy is corrected for the rest of its way by calculating it and the slab apart. The run ends 60 fs after the last atom had 1 eV or was on its way out, or at a limit of time or steps. It goes on for up to 510 fs after the hardest collision while a halogen, or a projectile heavier than He, is driven in and most of the energy is potential, since it may then rebound. If a bond has changed, an atom other than H is over 2 Å from its place, or the slab has gained or lost an atom, it's then relaxed with its back held, which is a sudden quench.", "surface": "The slab was cut from the bulk crystal, with 7 atomic layers and an H-capped back. The lowest 2 layers and their H are held. The p(2×2) buckling stands in for the real face's closely related c(4×2). The modified layer is the lowest of 15,369 structures that a search on learned potentials tried, of which r²SCAN+rVV10 in our DFT code relaxed and ranked the best. It needn't be the form that a plasma leaves. For this impact it was repeated sideways, to 2 times the area. The cell is Si₁₁₂F₃₂H₃₂, over 236 Å², and 10.9 Å thick. Here only 64 atoms count as its back, and the rest are free. Before the impact, as judged by distance, 32 of the cell's 32 F atoms are already bonded to the host (as 4 SiF, 8 SiF₂ and 4 SiF₃).", "known_errors": "This is one trajectory, and no yield or mean. The first collision changes smoothly with the aim and the energy, but what leaves and what damage stays can change wholly with a shift of a few tenths of an Å, as a real surface's vibrations would bring. The surface is undamaged, where one under a plasma is soon disordered. The electrons stay in their ground state, so an ion's neutralisation energy and any heating of the electrons are left out. Along the part of its path that lies no more than 1 Å outside the slab, Lindhard and Scharff's formula puts the projectile's loss to them at 0.3 eV (1% of its energy), which is only a rough guide for so slow an atom. The usual cells' sizes and frictions were tested with the learned potential NEP89 and a ZBL repulsion, on 780 impacts of Ar at 25 to 75 eV on 13 surfaces, against cells of about 800 to 1,500 atoms, which for the amorphous ones were wider but no deeper. The projectile's fate was the same in 97%, and the energy that it kept differed by a mean 0.4% of the impact's. Where either cell lost an atom off its top, both lost as many in about 70%. The counts of broken bonds differed by 28% of their mean. This sort of impact hasn't been checked against measurements.", "depths": "Depths count down from the host's top, which is the highest atom of its own elements in the slab at rest, outside any loose molecule, and are negative above that. Bonds are judged by distance.", "first_atoms_near_the_line_of_flight_in_r²SCAN": [{"atom": "F", "depth_Å": -0.78, "off_the_line_by_Å": 1.3, "bonded_to": "1 Si", "its_shortest_bond_Å": 1.6, "Bader_charge_e": -0.83}, {"atom": "F", "depth_Å": -0.59, "off_the_line_by_Å": 1.5, "bonded_to": "1 Si", "its_shortest_bond_Å": 1.59, "Bader_charge_e": -0.83}, {"atom": "Si", "depth_Å": 0.0, "off_the_line_by_Å": 0.1, "bonded_to": "2 Si and 2 F", "its_shortest_bond_Å": 1.59, "Bader_charge_e": 1.69}, {"atom": "Si", "depth_Å": 2.37, "off_the_line_by_Å": 0.18, "bonded_to": "4 Si", "its_shortest_bond_Å": 2.33}], "outcome_in_r²SCAN": "The Xe is reflected, and keeps 1.31 eV (5.2% of its energy). Nothing else leaves within 623 fs. Once relaxed, atoms of the slab that have moved by over 1 Å: 4 Si and 6 F (the deepest began 3.5 Å beneath the host's top), of which 1 took a like atom's place. The furthest move is 2.90 Å. Bonds between its remaining atoms that are broken: 3 Si–Si. New ones: 8 Si–Si (2.37 to 2.73 Å).", "the_trajectory_in_r²SCAN": {"fs": 623, "steps": 223, "the_projectile's_greatest_depth_Å": -0.62, "its_closest_approaches_Å": {"F": 2.2, "Si": 1.96}, "what_came_clear": [{"what": "Xe", "through": "the top", "clear_after_fs": 563, "kinetic_energy_far_away_eV": 1.31, "degrees_from_the_normal": 21, "turned_by_degrees": 159, "cost_of_the_rest_of_its_way_when_taken_out_eV": 0.02}], "greatest_kinetic_energy_of_one_of_the_slab's_atoms_eV": {"Si": {"in_the_trajectory": 5.99, "from_a_head-on_collision_of_two_free_atoms": 14.52}, "F": {"in_the_trajectory": 2.72, "from_a_head-on_collision_of_two_free_atoms": 11.04}}, "where_the_energy_is_at_the_end_eV": {"the_motion_of_all_that_left": 1.31, "the_motion_of_all_that_stayed": 3.32, "potential_energy": 9.21, "taken_up_by_friction": 11.58, "lost_by_the_total's_error": -0.41}, "some_steps": {"columns": ["fs", "the projectile's depth, Å", "its kinetic energy, eV", "its nearest atom, Å", "the slab's kinetic energy, eV", "the potential energy, eV"], "rows": [[1.3, -4.15, 25.03, "F 3.61", 0.0, -0.03], [11.6, -3.52, 24.9, "F 3.04", 0.0, 0.1], [22.4, -2.88, 23.73, "F 2.50", 0.07, 1.19], [33.8, -2.23, 18.69, "F 2.20", 1.45, 4.85], [44.3, -1.75, 10.09, "Si 1.96", 5.96, 8.97], [49.6, -1.57, 6.44, "Si 2.02", 8.66, 9.9], [88.8, -0.93, 0.43, "Si 2.71", 10.77, 13.86], [130.3, -0.71, 0.23, "F 2.80", 8.99, 15.29], [213.8, -0.63, 0.09, "F 2.83", 5.44, 15.27], [340.7, -1.44, 1.02, "F 3.10", 5.52, 11.62], [466.7, -3.04, 1.34, "F 3.70", 4.39, 10.39], [550.7, -4.13, 1.33, "F 3.87", 4.57, 8.94], [592.7, null, null, null, 3.91, 9.0]]}}, "the_hardest_collision": {"about": "The step with the greatest force on the projectile, before anything had left. Its potential energy counts from the slab at rest and the projectile far away, and is a single point in each method on r²SCAN's structures. ", "fs": 44.3, "depth_Å": -1.75, "nearest_atom": "Si", "distance_Å": 1.96, "r²SCAN_force_eV_per_Å": 21.9, "the_projectile's_kinetic_energy_eV": 10.09, "potential_energy_eV": {"r²SCAN": 8.97, "r²SCAN+rVV10": 8.74, "PBEsol": 8.23, "RPBE": 9.38}, "the_methods'_spread": "1.15 eV, which is 5% of the impact's energy"}, "afterwards": {"about": "The slab was relaxed in r²SCAN to forces of 0.06 eV/Å, which can leave a few tenths of an eV of strain. The lasting energy is that of this slab, and of each atom or group that was taken out, relaxed and at rest, over the untouched slab's and the free projectile's. The other methods' are single points on r²SCAN's structures. One k-point couples the damage to its periodic images, so each method's value includes +0.22 eV, by which a shifted 2×2 mesh changes r²SCAN's on the same structures.", "lasting_energy_eV (negative is downhill)": {"r²SCAN": 5.46, "r²SCAN+rVV10": 5.36, "PBEsol": 4.65, "RPBE": 5.41}, "methods_on_its_sign": "they agree", "starting_places_with_no_like_atom_within_1_Å": "3 Si and 6 F", "the_furthest_moves_of_over_1_Å": ["F from 1.29 -0.11 0.78 to 1.61 1.50 -1.61", "Si from -1.14 1.74 -3.52 to -2.68 2.91 -4.56", "Si from -0.17 -0.07 -2.37 to -0.96 1.66 -3.48", "Si from -0.09 -0.03 0.00 to 0.26 0.58 -1.73", "F from -1.68 -3.01 0.98 to -1.00 -1.34 0.72", "F from 2.15 4.71 0.37 to 3.64 4.65 0.78", "F from 1.13 2.60 -0.54 to 1.33 3.94 0.00", "F from -0.86 1.23 0.59 to -0.55 1.52 -0.61", "F from 2.97 0.66 -1.01 to 2.94 -0.11 -0.12", "Si from -1.03 -2.13 -0.19 to -0.49 -1.43 -0.80"]}, "starting_structure": {"about": "36 atoms at and beneath the first contact, relaxed in r²SCAN. All places are in Cartesian Å, with x and y from the aim, and z from the host's top. The line of flight crosses x = y = 0 at z = 0.00.", "cell": [[10.872, 10.872, 0.0], [-10.872, 10.872, 0.0], [0.0, 0.0, 24.9]], "r²SCAN_gap_on_these_k-points_eV": 1.62, "atoms": ["F -1.68 -3.01 0.98", "F 3.28 2.53 0.93", "F 1.29 -0.11 0.78", "F 1.56 -3.60 0.70", "F -0.86 1.23 0.59", "F -0.97 4.36 0.53", "F 4.32 -0.94 0.50", "F -3.47 1.03 0.39", "F 2.15 4.71 0.37", "F 4.20 -4.02 0.35", "Si -0.09 -0.03 0.00", "Si -1.03 -2.13 -0.19", "Si 2.54 3.30 -0.23", "F -4.46 -3.15 -0.53", "F 1.13 2.60 -0.54", "Si 1.05 -3.25 -0.78", "F -2.50 -4.98 -0.81", "Si -4.03 1.87 -0.85", "Si -1.37 4.74 -0.96", "F 2.97 0.66 -1.01", "Si 3.97 -0.62 -1.02", "Si 2.79 -2.31 -2.12", "Si -2.49 3.08 -2.14", "Si 0.28 -4.99 -2.16", "Si -5.19 0.40 -2.23", "Si 3.51 3.65 -2.31", "Si -1.87 -1.82 -2.35", "Si -0.17 -0.07 -2.37", "Si -3.75 -0.93 -3.48", "Si -1.14 1.74 -3.52", "Si -1.04 -3.63 -3.59", "Si 1.58 -0.97 -3.61", "Si 0.27 3.14 -4.81", "Si 2.95 0.48 -4.86", "Si -2.50 0.44 -4.92", "Si 0.29 -2.33 -5.00"]}, "run_times": ["r²SCAN relaxation in VASP (176 atoms): 3,871 s on 32 vCPUs (AMD EPYC).", "single points of a free atom or molecule in VASP, in several spin states (r²SCAN) (1 atoms): 139 s on 16 vCPUs (AMD EPYC).", "a leg of a r²SCAN trajectory in VASP, 4 runs (177 atoms): 5,595 to 7,345 s each on 32 vCPUs (AMD EPYC, Intel Xeon).", "single points in VASP (r²SCAN, r²SCAN+rVV10, PBEsol, RPBE), 3 runs (176 to 177 atoms): 529 to 805 s each on 32 vCPUs (AMD EPYC, Intel Xeon).", "single points of a free atom or molecule in VASP, in several spin states (r²SCAN, r²SCAN+rVV10, PBEsol, RPBE) (1 atoms): 111 s on 16 vCPUs (AMD EPYC).", "r²SCAN relaxation in VASP, after an impact (176 atoms): 13,386 s on 32 vCPUs (AMD EPYC).", "single point in VASP (r²SCAN), 2 runs (176 atoms): 701 to 1,308 s each on 32 vCPUs (AMD EPYC, Intel Xeon).", "r²SCAN single point in VASP, with Bader's charges by critic2 (176 atoms): 1,008 s on 32 vCPUs (AMD EPYC)."]}